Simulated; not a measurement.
{"series": "Adsorption of AlMe2Cl on the H-ended close-packed faces of group IV", "what_changes": "the crystal", "about": "These values are gathered from the members' own records, and the series may have further members that aren't given here. A pair of members is compared in the methods that have both. The methods disagree on it if two put it in opposite orders, each by more than any stated margin, and it's otherwise too close to tell if one is within that margin. Signs are counted likewise. A percentage is null where the mean size is within the margin. Agreement between methods doesn't show that they're right.", "quantities": [{"quantity": "adsorption energy, in eV", "methods_and_checks": ["Plane-wave PAW DFT, with one adsorbate in a periodic slab's cell. A learned potential proposed the poses, r²SCAN+rVV10 relaxed the best, and the other functionals took its lowest structure, which they relaxed again on metals and left as it was elsewhere, so another form may be lower in them. Each value is for the lowest structure found in which the adsorbate stays whole, counted from the clean slab and the free adsorbate, and is negative for binding. A member that reacted in every start, or in effect in its lowest structure, is missing. Reactions weren't searched for and no barrier was calculated, so a member with no remark on a lower product may be only metastable too. Members can also differ in their cell, as each one's coverage shows, and unlike surfaces in their slab's thickness and in how fully they're ended."], "members": [{"member": "diamond(111), with one H on each top C atom", "note": "1.1 per nm²; no bond to the surface; counted from the monomer, though its vapour can be largely dimers; its class is unchecked against measurements", "r²SCAN+rVV10": -0.46, "rev-vdW-DF2": -0.4, "RPBE-D3": -0.43, "HSE06-D3": -0.51, "ωB97M-V": -0.53}, {"member": "4H-SiC(000-1), with one H on each top C atom", "note": "1.0 per nm²; no bond to the surface; counted from the monomer, though its vapour can be largely dimers; its class is unchecked against measurements", "r²SCAN+rVV10": -0.44, "rev-vdW-DF2": -0.42, "RPBE-D3": -0.51, "HSE06-D3": -0.6, "ωB97M-V": -0.53}, {"member": "4H-SiC(0001), with one H on each top Si atom", "note": "1.0 per nm²; no bond to the surface; counted from the monomer, though its vapour can be largely dimers; its class is unchecked against measurements", "r²SCAN+rVV10": -0.38, "rev-vdW-DF2": -0.37, "RPBE-D3": -0.4, "HSE06-D3": -0.55, "ωB97M-V": -0.46}, {"member": "Si(111), with one H on each top Si atom", "note": "0.9 per nm²; Al partly bonded to the surface's H at 2.01 Å; counted from the monomer, though its vapour can be largely dimers; its class is unchecked against measurements", "r²SCAN+rVV10": -0.44, "rev-vdW-DF2": -0.46, "RPBE-D3": -0.45, "HSE06-D3": -0.61, "ωB97M-V": -0.48}, {"member": "Ge(111), with one H on each top Ge atom", "note": "0.8 per nm²; Al partly bonded to the surface's H at 1.95 Å; counted from the monomer, though its vapour can be largely dimers; its class is unchecked against measurements", "r²SCAN+rVV10": -0.5, "rev-vdW-DF2": -0.49, "RPBE-D3": -0.51, "HSE06-D3": -0.67, "ωB97M-V": -0.51}], "agreement": {"margin": 0.05, "all methods": {"on_each_member's_sign": {"agree": 5, "disagree": 0}, "on_each_pair's_order": {"agree": 0, "disagree": 0, "too_close_to_tell": 10}}, "rev-vdW-DF2 against r²SCAN+rVV10": {"on_each_member's_sign": {"agree": 5, "disagree": 0}, "on_each_pair's_order": {"agree": 3, "disagree": 0, "too_close_to_tell": 7}, "mean_difference": 0.016, "mean_absolute_difference_as_percent_of_the_mean_size": 5.4, "mean_absolute_difference_in_changes_between_members_as_percent_of_their_mean_size": 65.4}, "RPBE-D3 against r²SCAN+rVV10": {"on_each_member's_sign": {"agree": 5, "disagree": 0}, "on_each_pair's_order": {"agree": 3, "disagree": 0, "too_close_to_tell": 7}, "mean_difference": -0.016, "mean_absolute_difference_as_percent_of_the_mean_size": 6.3, "mean_absolute_difference_in_changes_between_members_as_percent_of_their_mean_size": 80.8}, "HSE06-D3 against r²SCAN+rVV10": {"on_each_member's_sign": {"agree": 5, "disagree": 0}, "on_each_pair's_order": {"agree": 4, "disagree": 0, "too_close_to_tell": 6}, "mean_difference": -0.144, "mean_absolute_difference_as_percent_of_the_mean_size": 32.4, "mean_absolute_difference_in_changes_between_members_as_percent_of_their_mean_size": 96.2}, "ωB97M-V against r²SCAN+rVV10": {"on_each_member's_sign": {"agree": 5, "disagree": 0}, "on_each_pair's_order": {"agree": 2, "disagree": 0, "too_close_to_tell": 8}, "mean_difference": -0.058, "mean_absolute_difference_as_percent_of_the_mean_size": 13.1, "mean_absolute_difference_in_changes_between_members_as_percent_of_their_mean_size": 76.9}}}]}